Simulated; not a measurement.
{"formula": "Sr3SiO", "space_group": "Imma", "property": "phonon spectrum", "method": {"name": "harmonic phonons by finite displacements in r²SCAN+rVV10", "program": "Our DFT code for the forces and phonopy 4.13 for the dynamical matrices, with our own scripts for the force constants, their interpolation and the sums", "known_error": "In our tests of r²SCAN, 11 of 136 crystals with a measured structure had an imaginary mode, and in 7 crystals whose lowest mode was at 20i to 73i cm⁻¹, VASP's lay within 9 cm⁻¹ of it. Those tests had phonopy's usual interpolation, and not this one, which hasn't been tested against measurement. It's least sure for the softest sound waves, which it can make too stiff or too soft, above all in layers, chains or molecules."}, "notes": ["The force constants are from frozen waves at 5 distinct wavevectors, on a superlattice that is at least 14 Å across.", "The LO–TO splitting is from Born charges and ε∞ found by perturbation theory in our DFT code with r²SCAN.", "The optical frequencies at Γ are without the shift of the longitudinal modes.", "The zone's boundary is listed only where a wave doubles the cell.", "A negative frequency is an imaginary one.", "Wavevectors q are in the reciprocal axes of the conventional cell. After ≡ comes the shortest equivalent one.", "The remaining notes are on the crystal's structure and ground state.", "A measured crystal that otherwise matches it is reported with a distortion to a lower symmetry, which the calculated one lacks."], "caution": "Some of these results are doubtful; see the notes after them.", "structure": {"cell": {"a": 7.077, "b": 10.032, "c": 7.121}, "sites": [["Sr", "4e", 0, 0.25, 0.0594], ["Sr", "8g", 0.25, 0.5308, 0.25], ["Si", "4e", 0, 0.25, 0.504], ["O", "4a", 0, 0, 0]], "relaxed_in": "r²SCAN+rVV10", "starting_structure": "a guess, made by putting other elements into another crystal's structure, and relaxing or resizing it with learned potentials"}, "values": {"has_imaginary_modes": true, "most_imaginary_frequency_cm-1": -25, "most_imaginary_at": "q = (0, 0, 1) ≡ (0, 1, 0)", "highest_frequency_cm-1": 382, "optical_frequencies_at_gamma_cm-1": [12, 25, 59, 72, 85, 96, 118, 119, 138, 140, 141, 149, 151, 169, 169, 174, 176, 178, 181, 204, 231, 274, 285, 285, 345, 356, 360], "highest_longitudinal_frequency_at_gamma_cm-1": 363, "frequencies_at_zone_boundary_cm-1": {"q = (0, 0, 1) ≡ (0, 1, 0)": [-25, 50, 63, 86, 87, 88, 92, 99, 99, 110, 121, 123, 138, 152, 154, 154, 154, 155, 174, 182, 190, 211, 214, 224, 276, 287, 287, 352, 355, 374], "q = (1/2, 0, 1/2)": [34, 55, 57, 81, 86, 87, 94, 96, 96, 103, 120, 124, 140, 152, 154, 156, 160, 163, 168, 173, 188, 208, 208, 236, 277, 286, 288, 342, 354, 382], "q = (0, 1/2, 1/2)": [39, 46, 55, 57, 58, 59, 107, 108, 110, 112, 117, 119, 136, 140, 144, 151, 168, 173, 174, 185, 197, 199, 216, 218, 312, 318, 322, 322, 339, 344], "q = (1/2, 1/2, 0)": [41, 41, 56, 56, 73, 73, 109, 109, 112, 112, 118, 118, 142, 142, 151, 151, 171, 171, 188, 188, 199, 199, 200, 200, 314, 314, 325, 325, 339, 339]}, "dispersion_cm-1": {"(ζ, 0, 0)": {"ζ = 0": [0, 0, 0, 12, 25, 59, 73, 85, 96, 118, 119, 140, 141, 149, 151, 167, 169, 174, 176, 178, 181, 198, 204, 231, 274, 285, 325, 345, 356, 360], "ζ = 1/2*": [46, 48, 60, 63, 67, 82, 84, 89, 109, 117, 130, 133, 136, 140, 153, 155, 165, 173, 182, 190, 196, 198, 204, 206, 277, 321, 328, 328, 345, 349], "ζ = 1": [-25, 50, 63, 86, 87, 88, 92, 99, 99, 110, 121, 123, 138, 152, 154, 154, 154, 155, 174, 182, 190, 211, 214, 224, 276, 287, 287, 352, 355, 374]}, "(0, ζ, 0)": {"ζ = 0": [0, 0, 0, 12, 25, 59, 72, 85, 96, 118, 119, 138, 140, 141, 149, 169, 169, 174, 176, 178, 181, 200, 204, 231, 285, 285, 312, 345, 356, 363], "ζ = 1/2*": [-19, 40, 46, 49, 67, 78, 79, 90, 93, 120, 127, 130, 134, 145, 147, 164, 164, 168, 178, 181, 187, 208, 215, 221, 286, 287, 313, 339, 353, 363], "ζ = 1": [-25, 50, 63, 86, 87, 88, 92, 99, 99, 110, 121, 123, 138, 152, 154, 154, 154, 155, 174, 182, 190, 211, 214, 224, 276, 287, 287, 352, 355, 374]}, "(0, 0, ζ)": {"ζ = 0": [0, 0, 0, 12, 25, 59, 72, 85, 98, 118, 119, 138, 140, 141, 149, 151, 169, 169, 174, 176, 178, 204, 224, 231, 274, 285, 322, 348, 356, 360], "ζ = 1/2*": [41, 53, 54, 56, 58, 73, 89, 90, 100, 118, 124, 130, 137, 142, 144, 155, 166, 166, 172, 186, 191, 208, 208, 226, 277, 318, 325, 331, 345, 352], "ζ = 1": [-25, 50, 63, 86, 87, 88, 92, 99, 99, 110, 121, 123, 138, 152, 154, 154, 154, 155, 174, 182, 190, 211, 214, 224, 276, 287, 287, 352, 355, 374]}}, "density_of_states": {"bin_width_cm-1": 20, "percent_of_modes": [0, 2, 8, 8, 8, 6, 9, 10, 11, 7, 8, 2, 0, 1, 5, 3, 4, 6, 2, 0], "percent_imaginary": 0.2}, "mean_frequency_cm-1": null, "zero_point_energy_meV_per_atom": null, "vibrational_entropy_J_per_K_mol_atoms": null, "isochoric_heat_capacity_J_per_K_mol_atoms": null}, "ground_state": {"method": "r²SCAN+rVV10", "program": "our DFT code", "energy_above_hull_meV_per_atom": 0, "magnetic_order": "none"}, "notes_on_the_results": {"notes": ["For the interpolation, each force constant, apart from the dipoles' part, which is summed by Ewald's method, is shared among its pair's periodic images, with weights that fall as the seventh power of their distance, and the shares are then adjusted to meet Born and Huang's conditions of rotational invariance and zero stress. That leaves the modes at the superlattice's own wavevectors as they were calculated.", "There are imaginary modes at 1 of the 5 wavevectors that were calculated. The lowest calculated mode is 25i cm⁻¹ at the zone-boundary point q = (0, 0, 1) ≡ (0, 1, 0). It has 96% of its kinetic energy on Sr. Sr moves furthest. So the crystal would probably distort at 0 K, unless zero-point motion prevents it. Heat can make such a structure stable, which harmonic phonons can't show.", "The sums over the modes don't count as values, since they need every mode to be real. With every imaginary mode, which is 0.2% of all, taken as a real one of the same size, the sums over the zone give a mean frequency of 168 cm⁻¹, a zero-point energy of 31.3 meV per atom, and at 298 K an entropy of 35.3 and a heat capacity of 23.3 J/(K·mol of atoms). The lowest gap in the spectrum runs from 236 to 274 cm⁻¹.", "The dispersion's lines are in the reciprocal axes of the conventional cell, and run from Γ up to the wave that doubles the primitive cell. A point with * is interpolated, which is least sure for the lowest branches, and can make a real mode imaginary, or an imaginary one real. At ζ = 0 the longitudinal modes have their shift for that direction.", "The remaining notes are on the crystal's structure and ground state.", "In r²SCAN+rVV10, a gap as narrow as this crystal's is often half the real one, or less."]}, "run_times": {"this_property": ["Our DFT code, r²SCAN+rVV10 single point (10 atoms, 6×6×6 k-mesh): 17 s on 4 vCPUs (AMD EPYC).", "Our DFT code, r²SCAN+rVV10 single point, 45 runs: from 14 s (10 atoms, 6×6×6 k-mesh) to 42 s (20 atoms, 108 k-points) on 16 vCPUs (AMD EPYC), summing to 20 min.", "Our DFT code, r²SCAN DFPT permittivity and Born charges with their ground state (10 atoms, 144 k-points, 9×9×9 k-mesh for the density and further k-points of its own for the field's response): 1.9 min on 16 vCPUs (AMD EPYC).", "phonopy, phonon spectrum and thermal properties from given force constants (10 atoms): 3 s on 4 vCPUs (AMD EPYC).", "phonopy, phonon spectrum and thermal properties from given force constants (10 atoms): 13 s on 1 vCPU (Intel Xeon).", "phonopy, phonon density of states from given force constants (10 atoms): 4 s on 1 vCPU (Intel Xeon).", "phonopy, phonon dispersion from given force constants (10 atoms): 1 s on 1 vCPU (Intel Xeon).", "Together these used 5.9 vCPU-hours."]}}